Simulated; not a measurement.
{"formula": "SrAg2P4O12", "space_group": "P4/nbm", "property": "infrared spectrum", "method": {"name": "r²SCAN, from the harmonic vibrations at Γ and the Born charges", "program": "dft", "known_error": "In our tests of r²SCAN on 200 measured infrared and Raman lines of 41 crystals, half of the frequencies were within 1.6% and nine in ten within 7%, soft ones worst, but no intensity was compared with a measurement."}, "notes": ["By symmetry, the optical modes are 6A1g + 5B1g + 7B2g + 13Eg, seen in Raman spectra alone; 9A2u + 15Eu, seen in infrared spectra alone; and 6A1u + 7A2g + 8B1u + 7B2u, seen in neither.", "Only a few kinds of bond are examined in naming a mode's motion, so it may also stretch others.", "The lines are at their harmonic, transverse frequencies. Stability away from Γ wasn't calculated. Intensities are areas, averaged over directions and for a mole of the formula as it's written. A relative one has the largest as 100, and is null where symmetry forbids the line. Brackets give the direction of the field that is absorbed. Only the main shares of the kinetic energy are given.", "The remaining notes are on the crystal's structure and ground state.", "r²SCAN puts Cu's and Ag's filled d levels too high, so such a compound's gap is typically 0.8 to 1.5 eV too narrow, and can close."], "caution": "Some of these results are doubtful; see the notes after them.", "values": {"infrared_active_lines": 24, "strongest_line_cm-1": 965, "its_intensity_km_per_mol": 4452, "total_intensity_km_per_mol": 12598, "highest_polar_longitudinal_frequency_cm-1": 1331, "lines": [{"frequency_cm-1": 7, "symmetry": "A2g", "relative_intensity": null, "raman_active": false, "kinetic_energy": "O 68%, P 24%"}, {"frequency_cm-1": 44, "symmetry": "A2u (∥ c)", "relative_intensity": 0, "raman_active": false, "kinetic_energy": "Ag 92%"}, {"frequency_cm-1": 48, "symmetry": "Eu (⊥ c)", "relative_intensity": 0, "raman_active": false, "kinetic_energy": "Ag 89%"}, {"frequency_cm-1": 59, "symmetry": "B1u", "relative_intensity": null, "raman_active": false, "kinetic_energy": "Ag 100%"}, {"frequency_cm-1": 62, "symmetry": "B2u", "relative_intensity": null, "raman_active": false, "kinetic_energy": "Ag 82%"}, {"frequency_cm-1": 70, "symmetry": "Eu (⊥ c)", "relative_intensity": 1, "raman_active": false, "kinetic_energy": "Ag 45%, O 37%"}, {"frequency_cm-1": 86, "symmetry": "A2u (∥ c)", "relative_intensity": 0, "raman_active": false, "kinetic_energy": "Ag 52%, Sr 34%"}, {"frequency_cm-1": 89, "symmetry": "Eu (⊥ c)", "relative_intensity": 0, "raman_active": false, "kinetic_energy": "Ag 89%"}, {"frequency_cm-1": 90, "symmetry": "A1u", "relative_intensity": null, "raman_active": false, "kinetic_energy": "Ag 98%"}, {"frequency_cm-1": 96, "symmetry": "Eg", "relative_intensity": null, "raman_active": true, "kinetic_energy": "O 46%, P 30%, Sr 25%", "motion": "shifts P₄O₁₂ groups"}, {"frequency_cm-1": 102, "symmetry": "B1u", "relative_intensity": null, "raman_active": false, "kinetic_energy": "Ag 95%"}, {"frequency_cm-1": 108, "symmetry": "A2g", "relative_intensity": null, "raman_active": false, "kinetic_energy": "Sr 57%, O 29%"}, {"frequency_cm-1": 113, "symmetry": "Eg", "relative_intensity": null, "raman_active": true, "kinetic_energy": "O 67%, P 20%", "motion": "turns P₄O₁₂ groups"}, {"frequency_cm-1": 116, "symmetry": "B2g", "relative_intensity": null, "raman_active": true, "kinetic_energy": "O 64%, P 36%", "motion": "shifts P₄O₁₂ groups"}, {"frequency_cm-1": 116, "symmetry": "B2u", "relative_intensity": null, "raman_active": false, "kinetic_energy": "O 70%, P 29%", "motion": "bends P₄O₁₂ groups"}, {"frequency_cm-1": 134, "symmetry": "Eu (⊥ c)", "relative_intensity": 0, "raman_active": false, "kinetic_energy": "O 55%, Ag 26%, P 17%"}, {"frequency_cm-1": 136, "symmetry": "A2g", "relative_intensity": null, "raman_active": false, "kinetic_energy": "O 57%, Sr 33%"}, {"frequency_cm-1": 142, "symmetry": "A2u (∥ c)", "relative_intensity": 2, "raman_active": false, "kinetic_energy": "O 77%, Sr 18%", "motion": "bends P₄O₁₂ groups"}, {"frequency_cm-1": 149, "symmetry": "B2g", "relative_intensity": null, "raman_active": true, "kinetic_energy": "O 98%", "motion": "bends P₄O₁₂ groups"}, {"frequency_cm-1": 155, "symmetry": "A2u (∥ c)", "relative_intensity": 4, "raman_active": false, "kinetic_energy": "O 43%, Sr 31%"}, {"frequency_cm-1": 157, "symmetry": "Eg", "relative_intensity": null, "raman_active": true, "kinetic_energy": "Sr 55%, O 31%"}, {"frequency_cm-1": 161, "symmetry": "Eu (⊥ c)", "relative_intensity": 9, "raman_active": false, "kinetic_energy": "Sr 72%, O 16%"}, {"frequency_cm-1": 180, "symmetry": "B2u", "relative_intensity": null, "raman_active": false, "kinetic_energy": "O 64%, P 19%, Ag 17%", "motion": "stretches Ag–O"}, {"frequency_cm-1": 182, "symmetry": "B1g", "relative_intensity": null, "raman_active": true, "kinetic_energy": "O 66%, P 34%", "motion": "bends P₄O₁₂ groups"}, {"frequency_cm-1": 202, "symmetry": "B1u", "relative_intensity": null, "raman_active": false, "kinetic_energy": "O 86%", "motion": "bends P₄O₁₂ groups"}, {"frequency_cm-1": 202, "symmetry": "A1u", "relative_intensity": null, "raman_active": false, "kinetic_energy": "O 62%, P 37%", "motion": "bends P₄O₁₂ groups"}, {"frequency_cm-1": 210, "symmetry": "Eg", "relative_intensity": null, "raman_active": true, "kinetic_energy": "O 88%", "motion": "bends P₄O₁₂ groups"}, {"frequency_cm-1": 210, "symmetry": "Eu (⊥ c)", "relative_intensity": 0, "raman_active": false, "kinetic_energy": "O 88%", "motion": "bends P₄O₁₂ groups"}, {"frequency_cm-1": 212, "symmetry": "B2g", "relative_intensity": null, "raman_active": true, "kinetic_energy": "O 97%", "motion": "bends P₄O₁₂ groups"}, {"frequency_cm-1": 214, "symmetry": "A1g", "relative_intensity": null, "raman_active": true, "kinetic_energy": "O 92%", "motion": "bends P₄O₁₂ groups"}, {"frequency_cm-1": 228, "symmetry": "A2u (∥ c)", "relative_intensity": 0, "raman_active": false, "kinetic_energy": "O 93%", "motion": "bends P₄O₁₂ groups"}, {"frequency_cm-1": 288, "symmetry": "Eg", "relative_intensity": null, "raman_active": true, "kinetic_energy": "O 97%", "motion": "bends P₄O₁₂ groups"}, {"frequency_cm-1": 298, "symmetry": "B1g", "relative_intensity": null, "raman_active": true, "kinetic_energy": "O 98%", "motion": "bends P₄O₁₂ groups"}, {"frequency_cm-1": 311, "symmetry": "Eu (⊥ c)", "relative_intensity": 0, "raman_active": false, "kinetic_energy": "O 96%", "motion": "bends P₄O₁₂ groups"}, {"frequency_cm-1": 313, "symmetry": "A1u", "relative_intensity": null, "raman_active": false, "kinetic_energy": "O 93%", "motion": "bends P₄O₁₂ groups"}, {"frequency_cm-1": 320, "symmetry": "B1u", "relative_intensity": null, "raman_active": false, "kinetic_energy": "O 89%", "motion": "bends P₄O₁₂ groups"}, {"frequency_cm-1": 324, "symmetry": "A2u (∥ c)", "relative_intensity": 0, "raman_active": false, "kinetic_energy": "O 80%, P 18%", "motion": "bends P₄O₁₂ groups"}, {"frequency_cm-1": 330, "symmetry": "A1g", "relative_intensity": null, "raman_active": true, "kinetic_energy": "O 85%, P 15%", "motion": "bends P₄O₁₂ groups"}, {"frequency_cm-1": 350, "symmetry": "Eu (⊥ c)", "relative_intensity": 2, "raman_active": false, "kinetic_energy": "O 86%", "motion": "bends P₄O₁₂ groups"}, {"frequency_cm-1": 353, "symmetry": "Eg", "relative_intensity": null, "raman_active": true, "kinetic_energy": "O 84%, P 16%", "motion": "bends P₄O₁₂ groups"}, {"frequency_cm-1": 353, "symmetry": "B2g", "relative_intensity": null, "raman_active": true, "kinetic_energy": "O 79%, P 21%", "motion": "bends P₄O₁₂ groups"}, {"frequency_cm-1": 371, "symmetry": "Eg", "relative_intensity": null, "raman_active": true, "kinetic_energy": "O 87%", "motion": "bends P₄O₁₂ groups"}, {"frequency_cm-1": 378, "symmetry": "Eu (⊥ c)", "relative_intensity": 0, "raman_active": false, "kinetic_energy": "O 82%, P 17%", "motion": "bends P₄O₁₂ groups"}, {"frequency_cm-1": 408, "symmetry": "B2u", "relative_intensity": null, "raman_active": false, "kinetic_energy": "O 61%, P 39%", "motion": "bends P₄O₁₂ groups"}, {"frequency_cm-1": 412, "symmetry": "A2g", "relative_intensity": null, "raman_active": false, "kinetic_energy": "O 63%, P 36%", "motion": "bends P₄O₁₂ groups"}, {"frequency_cm-1": 434, "symmetry": "A2g", "relative_intensity": null, "raman_active": false, "kinetic_energy": "P 60%, O 40%", "motion": "bends P₄O₁₂ groups"}, {"frequency_cm-1": 446, "symmetry": "B1u", "relative_intensity": null, "raman_active": false, "kinetic_energy": "O 98%", "motion": "bends P₄O₁₂ groups"}, {"frequency_cm-1": 451, "symmetry": "B2u", "relative_intensity": null, "raman_active": false, "kinetic_energy": "P 53%, O 47%", "motion": "bends P₄O₁₂ groups"}, {"frequency_cm-1": 460, "symmetry": "B1g", "relative_intensity": null, "raman_active": true, "kinetic_energy": "O 67%, P 33%", "motion": "bends P₄O₁₂ groups"}, {"frequency_cm-1": 462, "symmetry": "A1g", "relative_intensity": null, "raman_active": true, "kinetic_energy": "O 100%", "motion": "bends P₄O₁₂ groups"}, {"frequency_cm-1": 489, "symmetry": "Eu (⊥ c)", "relative_intensity": 45, "raman_active": false, "kinetic_energy": "O 65%, P 35%", "motion": "bends P₄O₁₂ groups"}, {"frequency_cm-1": 520, "symmetry": "A1u", "relative_intensity": null, "raman_active": false, "kinetic_energy": "O 78%, P 22%", "motion": "bends P₄O₁₂ groups"}, {"frequency_cm-1": 524, "symmetry": "Eg", "relative_intensity": null, "raman_active": true, "kinetic_energy": "O 66%, P 33%", "motion": "bends P₄O₁₂ groups"}, {"frequency_cm-1": 548, "symmetry": "A1g", "relative_intensity": null, "raman_active": true, "kinetic_energy": "O 100%", "motion": "bends P₄O₁₂ groups"}, {"frequency_cm-1": 550, "symmetry": "B1u", "relative_intensity": null, "raman_active": false, "kinetic_energy": "O 100%", "motion": "bends P₄O₁₂ groups"}, {"frequency_cm-1": 551, "symmetry": "Eg", "relative_intensity": null, "raman_active": true, "kinetic_energy": "O 82%, P 18%", "motion": "bends P₄O₁₂ groups"}, {"frequency_cm-1": 553, "symmetry": "Eu (⊥ c)", "relative_intensity": 0, "raman_active": false, "kinetic_energy": "O 78%, P 22%", "motion": "bends P₄O₁₂ groups"}, {"frequency_cm-1": 581, "symmetry": "A2u (∥ c)", "relative_intensity": 0, "raman_active": false, "kinetic_energy": "O 74%, P 26%", "motion": "bends P₄O₁₂ groups"}, {"frequency_cm-1": 593, "symmetry": "B2g", "relative_intensity": null, "raman_active": true, "kinetic_energy": "O 80%, P 20%", "motion": "bends P₄O₁₂ groups"}, {"frequency_cm-1": 640, "symmetry": "B1u", "relative_intensity": null, "raman_active": false, "kinetic_energy": "O 53%, P 47%", "motion": "stretches P–O symmetrically"}, {"frequency_cm-1": 651, "symmetry": "A1g", "relative_intensity": null, "raman_active": true, "kinetic_energy": "O 54%, P 46%", "motion": "stretches P–O symmetrically"}, {"frequency_cm-1": 680, "symmetry": "Eu (⊥ c)", "relative_intensity": 9, "raman_active": false, "kinetic_energy": "P 59%, O 41%", "motion": "stretches P–O"}, {"frequency_cm-1": 691, "symmetry": "Eg", "relative_intensity": null, "raman_active": true, "kinetic_energy": "P 58%, O 42%", "motion": "stretches P–O"}, {"frequency_cm-1": 759, "symmetry": "A2u (∥ c)", "relative_intensity": 9, "raman_active": false, "kinetic_energy": "P 68%, O 32%", "motion": "stretches P–O"}, {"frequency_cm-1": 772, "symmetry": "B2g", "relative_intensity": null, "raman_active": true, "kinetic_energy": "P 71%, O 29%", "motion": "stretches P–O"}, {"frequency_cm-1": 868, "symmetry": "A2g", "relative_intensity": null, "raman_active": false, "kinetic_energy": "O 89%", "motion": "stretches P–O antisymmetrically"}, {"frequency_cm-1": 868, "symmetry": "B2u", "relative_intensity": null, "raman_active": false, "kinetic_energy": "O 89%", "motion": "stretches P–O antisymmetrically"}, {"frequency_cm-1": 965, "symmetry": "Eu (⊥ c)", "relative_intensity": 100, "raman_active": false, "kinetic_energy": "O 83%, P 17%", "motion": "stretches P–O"}, {"frequency_cm-1": 991, "symmetry": "Eg", "relative_intensity": null, "raman_active": true, "kinetic_energy": "O 79%, P 21%", "motion": "stretches P–O"}, {"frequency_cm-1": 992, "symmetry": "B1g", "relative_intensity": null, "raman_active": true, "kinetic_energy": "O 84%, P 16%", "motion": "stretches P–O"}, {"frequency_cm-1": 1024, "symmetry": "A1u", "relative_intensity": null, "raman_active": false, "kinetic_energy": "O 96%", "motion": "stretches P–O"}, {"frequency_cm-1": 1060, "symmetry": "B1g", "relative_intensity": null, "raman_active": true, "kinetic_energy": "O 86%", "motion": "stretches P–O symmetrically"}, {"frequency_cm-1": 1102, "symmetry": "Eg", "relative_intensity": null, "raman_active": true, "kinetic_energy": "O 79%, P 21%", "motion": "stretches P–O symmetrically"}, {"frequency_cm-1": 1107, "symmetry": "Eu (⊥ c)", "relative_intensity": 17, "raman_active": false, "kinetic_energy": "O 78%, P 22%", "motion": "stretches P–O symmetrically"}, {"frequency_cm-1": 1110, "symmetry": "A1u", "relative_intensity": null, "raman_active": false, "kinetic_energy": "O 70%, P 30%", "motion": "stretches P–O"}, {"frequency_cm-1": 1160, "symmetry": "B1u", "relative_intensity": null, "raman_active": false, "kinetic_energy": "O 70%, P 30%", "motion": "stretches P–O symmetrically"}, {"frequency_cm-1": 1161, "symmetry": "A1g", "relative_intensity": null, "raman_active": true, "kinetic_energy": "O 70%, P 30%", "motion": "stretches P–O symmetrically"}, {"frequency_cm-1": 1226, "symmetry": "A2g", "relative_intensity": null, "raman_active": false, "kinetic_energy": "O 54%, P 46%", "motion": "stretches P–O antisymmetrically"}, {"frequency_cm-1": 1226, "symmetry": "B2u", "relative_intensity": null, "raman_active": false, "kinetic_energy": "O 55%, P 45%", "motion": "stretches P–O antisymmetrically"}, {"frequency_cm-1": 1238, "symmetry": "Eu (⊥ c)", "relative_intensity": 16, "raman_active": false, "kinetic_energy": "O 54%, P 46%", "motion": "stretches P–O antisymmetrically"}, {"frequency_cm-1": 1250, "symmetry": "A2u (∥ c)", "relative_intensity": 65, "raman_active": false, "kinetic_energy": "O 53%, P 47%", "motion": "stretches P–O antisymmetrically"}, {"frequency_cm-1": 1251, "symmetry": "Eg", "relative_intensity": null, "raman_active": true, "kinetic_energy": "O 54%, P 46%", "motion": "stretches P–O antisymmetrically"}, {"frequency_cm-1": 1253, "symmetry": "B2g", "relative_intensity": null, "raman_active": true, "kinetic_energy": "O 54%, P 46%", "motion": "stretches P–O antisymmetrically"}]}, "structure": {"origin_choice": 2, "cell": {"a": 9.918, "c": 5.122}, "sites": [["Ag", "4e", 0, 0, 0], ["Sr", "2a", 0.25, 0.25, 0], ["P", "8l", 0.5374, 0.25, 0.5], ["O", "8m", 0.1397, 0.8603, 0.3799], ["O", "16n", 0.0378, 0.1929, 0.2744]], "relaxed_in": "r²SCAN", "starting_structure": "a guess, made by putting other elements into another crystal's structure, and relaxing or resizing it with learned potentials"}, "ground_state": {"method": "r²SCAN", "program": "dft", "energy_above_hull_meV_per_atom": 0, "magnetic_order": "none"}, "notes_on_the_results": {"notes": ["The Born charges, as means over directions and each element's atoms, are 1.38 for Ag, 2.76 for Sr, 3.61 for P and −1.66 for O. A line's dipole needn't follow from the mean Born charges, since their principal values run from 1.17 to 1.77 for Ag and from −3.20 to −0.98 for O.", "The lowest vibration at Γ, at 7 cm⁻¹, is too near zero to tell whether the crystal would distort."]}, "run_times": {"this_property": ["r²SCAN DFPT Γ-point phonons, permittivity and Born charges with their ground state (38 atoms, 24 k-points, further k-points of its own for the field's response): 2.7 min on 16 vCPUs (Intel Xeon)."]}}